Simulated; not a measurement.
{"formula": "Pd2Ag3", "space_group": "P4/mmm", "property": "plasma frequency and Fermi velocity", "method": {"name": "r²SCAN", "program": "The DFT code and BoltzTraP2 26.3.1", "known_error": "In our tests on 28 metals, its plasma frequencies missed the measured ones by 13% in the median and were mostly too high, most of all in the magnets Fe and FeSn, at 1.7 and 2.6 times the measured."}, "notes": ["BoltzTraP2 interpolated the bands from 144 irreducible k-points. The sums over the Fermi surface are at 300 K, without spin–orbit coupling. The plasma frequency is Drude's, unscreened. All electrons are taken to have one mean free path λ, which isn't calculated. Correlations that make electrons heavier are left out."], "values": {"plasma_frequency_eV": 6.03, "rms_fermi_velocity_1e5_m_per_s": 10.2, "resistivity_times_mean_free_path_1e-16_ohm_m2": 14.7, "lowest_plasma_frequency_eV": 5.95, "highest_plasma_frequency_eV": 6.07, "resistivity_times_mean_free_path_along_best_axis_1e-16_ohm_m2": 14.1, "resistivity_times_mean_free_path_along_worst_axis_1e-16_ohm_m2": 15.9}, "structure": {"cell": {"a": 3.199, "c": 15.99}, "sites": [["Pd", "2g", 0, 0, 0.2035], ["Pd", "2g", 0, 0, 0.4012], ["Ag", "1a", 0, 0, 0], ["Ag", "1d", 0.5, 0.5, 0.5], ["Ag", "2h", 0.5, 0.5, 0.1052], ["Ag", "2h", 0.5, 0.5, 0.3029]], "relaxed_in": "r²SCAN", "starting_structure": "a guess, made by putting other elements into another crystal's structure, and relaxing or resizing it with learned potentials"}, "ground_state": {"method": "r²SCAN", "program": "dft", "energy_above_hull_meV_per_atom": 39, "magnetic_order": "none"}, "notes_on_the_results": {"notes": ["The plasma frequency is 6.07 eV in the ab plane and 5.95 along c, with a root mean square of 6.03. On their own k-mesh, these sums have 0.22 states per eV and atom at the Fermi level.", "The resistivity times λ is 14.1 × 10⁻¹⁶ Ω m² in the ab plane and 15.9 along c, with a harmonic mean of 14.7."]}, "run_times": {"this_property": ["r²SCAN single point with band energies (10 atoms, 288 k-points, bands at 57 k-points): 22 s on 4 vCPUs (AMD EPYC).", "r²SCAN single point with band energies, 2 runs (10 atoms, 288 k-points): 12 s (bands at 144 k-points) and 20 s (bands at 320 k-points) on 16 vCPUs (AMD EPYC).", "BoltzTraP2, band interpolation and Boltzmann transport, 2 runs (10 atoms, 9 bands): 12 s (57 irreducible k-points) and 14 s (144 irreducible k-points) on 4 vCPUs (AMD EPYC).", "Together these used 12 vCPU-minutes."]}}